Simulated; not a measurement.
{"subject": "Segregation of Cu to the Σ9 (114)[1-10] symmetric tilt boundary of Mo (bcc)", "series": ["Guests at the Σ9 (114)[1-10] symmetric tilt boundary of Mo (bcc), in which the guest changes", "Cu at the grain boundaries of Mo (bcc), in which the boundary changes", "Cu at the Σ9 (114)[1-10] symmetric tilt boundary of bcc metals, in which the host changes"], "method": "Plane-wave PAW r²SCAN, at a cutoff of 450 eV, with no spin–orbit coupling, zero-point energy or entropy. The periodic cell has 144 sites and one guest for every 0.84 nm² of the boundary, 8.9 Å from its images. Its size is fixed, and its second boundary, whose atoms are held, is 13.6 Å away. The learned potential PET-MAD proposed forms at the boundary from 25 starts. r²SCAN relaxed 6 of those forms, mostly the likeliest to be lowest. The perfect crystal, in a cell of 128 sites, was searched likewise. The starts had the guest both on sites and in holes, and an atom that it replaces goes to the perfect crystal. A guest beside a vacancy wasn't tried, and a large one may lie lower there. Relaxations ran to 0.015 eV/Å, looser than the program's default, on 5 k-points with a Gaussian smearing of 0.25 eV. Each energy is a single point on 24 k-points, at a smearing of 0.15 eV, with a search for lower electronic states, extrapolated to no smearing. In those the program solves a few k-points and interpolates to the rest, which isn't its default, and the search's trials take a coarser mesh. The other cells' meshes are about as dense. The other methods are such single points on r²SCAN's lowest structures, scaled to their own volume of Mo: PBEsol (360 eV, lengths × 0.9932) and RPBE (360 eV, lengths × 1.008). Neighbours are an element's atoms up to 1.25 times as far as its nearest. A segregation energy is a form's energy less that of the guest's lowest form in the perfect crystal, so a negative one means that the boundary binds it. Whether the guest would dissolve or precipitate isn't tested.", "known_errors": "In our tests on 14 cases in metals, twice the area moved the lowest segregation energy by 0.04 eV on average (6% of the mean size, and at most 0.20 eV), and the change in the work of separation by 0.05 eV on average (5% of the mean size, and at most 0.39 eV). Harder searches on other potentials found a form over 0.05 eV lower, in the bulk or at the boundary, in none of 40 random cases, and on the faces in 1 of 40.", "lab_check": "This sort missed its lab check, of segregation energies in metals. Differences between guests' enthalpies in one metal were off by 0.43 eV, or 139% of their measured size. The median of three of our higher-energy boundaries stood for a polycrystal. Ours is the lowest site's energy at 0 K, while a measurement is made hot, and averages over many sites.", "clean_boundary": {"method": "r²SCAN", "crystal": "bcc", "sigma": 9, "disorientation_deg": 38.94, "energy_J_m2": 2.092, "excess_volume_A": 0.28, "work_of_separation_J_m2": 4.62, "roomiest_hole_radius_A": 2.16, "roomiest_hole_radius_in_the_bulk_A": 1.76, "repeat_in_coincidence_cells": 1, "found_by": "A search of 4,079 trials on interatomic potentials, ranked by the learned PET-MAD, varied the grains' slide, the boundary's number of atoms and its repeat, at the crystal's composition. r²SCAN relaxed the lowest candidates, and this is the lowest of those that ended soundly, or the simplest that ties with it."}, "in_the_perfect_crystal": [{"form": "in place of Mo", "r²SCAN": {"site_without_the_guest": {"neighbours": "14 Mo at a mean 2.91 Å", "Voronoi_volume_A3": 15.6}, "guest_to_neighbours_A": {"Mo": [2.74, 2.75, 2.75, 2.75, 2.75, 2.75, 2.75, 2.75, 3.1, 3.1, 3.1, 3.1, 3.1, 3.1]}, "guest_Voronoi_volume_A3": 15.7, "largest_move_of_the_host_A": 0.05, "guest_Bader_charge_e": -0.36}}], "at_the_boundary": [{"form": "in place of Mo, on the plane (the tightest site)", "such_places_per_nm2": 4.75, "r²SCAN": {"site_without_the_guest": {"neighbours": "11 Mo at a mean 2.78 Å", "Voronoi_volume_A3": 15.1}, "guest_to_neighbours_A": {"Mo": [2.52, 2.56, 2.63, 2.63, 2.65, 2.65, 2.65, 2.85, 2.85, 2.95, 2.96]}, "guest_Voronoi_volume_A3": 14.3, "largest_move_of_the_host_A": 0.16, "guest_Bader_charge_e": -0.67, "segregation_energy_eV": -1.08}}, {"form": "in place of Mo, 1.3 Å from the plane", "such_places_per_nm2": 4.75, "r²SCAN": {"site_without_the_guest": {"neighbours": "11 Mo at a mean 2.84 Å", "Voronoi_volume_A3": 16.3}, "guest_to_neighbours_A": {"Mo": [2.51, 2.61, 2.61, 2.69, 2.69, 2.71, 2.74, 2.85, 2.96, 2.96, 2.99]}, "guest_Voronoi_volume_A3": 15.3, "largest_move_of_the_host_A": 0.18, "guest_Bader_charge_e": -0.56, "segregation_energy_eV": -0.61}}, {"form": "interstitial, on the plane", "such_places_per_nm2": 9.5, "r²SCAN": {"nearest_site_of_the_clean_cell_A": 1.56, "guest_to_neighbours_A": {"Mo": [2.39, 2.46, 2.47, 2.48, 2.49, 2.52, 2.7]}, "guest_Voronoi_volume_A3": 14.3, "largest_move_of_the_host_A": 0.89, "guest_Bader_charge_e": -0.62, "segregation_energy_eV": -0.34}}, {"form": "in place of Mo, 0.3 Å from the plane (the roomiest site)", "such_places_per_nm2": 4.75, "r²SCAN": {"site_without_the_guest": {"neighbours": "12 Mo at a mean 3.05 Å", "Voronoi_volume_A3": 19.3}, "guest_off_that_site_A": 0.34, "guest_to_neighbours_A": {"Mo": [2.75, 2.85, 2.86, 2.94, 2.95, 3.0, 3.0, 3.09, 3.09, 3.1, 3.33, 3.34, 3.35]}, "guest_Voronoi_volume_A3": 19.3, "largest_move_of_the_host_A": 0.09, "guest_Bader_charge_e": -0.16, "segregation_energy_eV": -0.33}}, {"form": "in place of Mo, 1.9 Å from the plane", "such_places_per_nm2": 4.75, "r²SCAN": {"site_without_the_guest": {"neighbours": "9 Mo at a mean 2.82 Å", "Voronoi_volume_A3": 16.7}, "guest_to_neighbours_A": {"Mo": [2.57, 2.62, 2.63, 2.68, 2.69, 2.8, 3.01, 3.01, 3.04, 3.21, 3.21]}, "guest_Voronoi_volume_A3": 16.7, "largest_move_of_the_host_A": 0.07, "guest_Bader_charge_e": -0.43, "segregation_energy_eV": -0.33}}, {"form": "interstitial, 1.2 Å from the plane", "such_places_per_nm2": 4.75, "r²SCAN": {"nearest_site_of_the_clean_cell_A": 1.48, "guest_to_neighbours_A": {"Mo": [2.25, 2.42, 2.52, 2.52, 2.55, 2.59]}, "guest_Voronoi_volume_A3": 14.3, "largest_move_of_the_host_A": 0.77, "guest_Bader_charge_e": -0.58, "segregation_energy_eV": 0.3}}], "lowest_form": {"segregation_energy_eV": {"r²SCAN": -1.08, "PBEsol": -1.01, "RPBE": -0.87}, "agreement": "The methods agree on the sign. In r²SCAN, PBEsol and RPBE the boundary binds the guest. They span 0.21 eV, or 19% of the largest."}, "cohesion": {"method": "The cell is parted at the weakest cut that was found for the clean boundary (others may be as weak) by 13 Å of vacuum, with a dipole correction, and relaxed. The change in the work of separation is the guest's energy on the faces less that in its lowest form at the boundary (Rice and Wang's measure), so a positive one strengthens it and a negative one embrittles it. This is ideal brittle parting, with no plasticity, and it matters only as far as the guest gathers there. r²SCAN relaxed 3 of the potential's forms on the faces.", "lab_check": "This sort passed its lab check, of the sign of a guest's effect on cohesion in metals. Most of those measurements are loose, and the size of the change is unchecked.", "with_the_guest_in_its_lowest_form_on_or_just_under_either_face": {"form": "added, 0.7 Å beyond the outermost plane of a face", "r²SCAN": {"guest_to_neighbours_A": {"Mo": [2.55, 2.63, 2.63, 2.71, 2.86, 2.99, 2.99]}, "largest_move_of_the_host_A": 0.1, "guest_Bader_charge_e": -0.45, "change_in_work_function_eV": 0.22, "segregation_energy_eV": -1.67}, "change_in_work_of_separation_eV_per_guest": {"r²SCAN": -0.59, "PBEsol": -0.6, "RPBE": -0.75}, "at_this_coverage": {"r²SCAN": {"J_m2": -0.11, "percent_of_the_clean_work": -2.4}}, "agreement": "The methods agree on the sign. In r²SCAN, PBEsol and RPBE it lowers the work of separation of the boundary. They span 0.16 eV, or 21% of the largest."}, "with_the_guest_left_where_that_cut_finds_it": {"form": "in place of Mo, in the outermost plane of a face", "r²SCAN": {"site_without_the_guest": {"neighbours": "5 Mo at a mean 2.65 Å"}, "guest_to_neighbours_A": {"Mo": [2.5, 2.63, 2.63, 2.68, 2.81, 3.11, 3.11]}, "largest_move_of_the_host_A": 0.1, "guest_Bader_charge_e": -0.47, "change_in_work_function_eV": 0.04, "segregation_energy_eV": -1.55}, "change_in_work_of_separation_eV_per_guest": {"r²SCAN": -0.47, "PBEsol": -0.5, "RPBE": -0.63}, "at_this_coverage": {"r²SCAN": {"J_m2": -0.09, "percent_of_the_clean_work": -1.9}}, "agreement": "The methods agree on the sign. In r²SCAN, PBEsol and RPBE it lowers the work of this parting, which isn't the easiest. They span 0.16 eV, or 25% of the largest."}}, "structure": {"about": "The lowest form at the boundary, relaxed in r²SCAN, in Å, from the guest outwards. The boundary is normal to z.", "cell": [[8.912, 0.0, 0.0], [0.0, 9.452, 0.0], [0.0, 0.0, 27.294]], "atoms": "Cu 0.00 0.00 0.00; Mo 0.00 -1.59 -1.95; Mo 0.00 -1.67 1.94; Mo -2.22 0.46 1.33; Mo 2.22 0.46 1.33; Mo -2.23 0.57 -1.31; Mo 2.23 0.57 -1.31; Mo 0.00 2.65 0.07; Mo 0.00 0.99 2.67; Mo 0.00 1.06 -2.65; Mo 2.12 -2.05 0.19; Mo -2.12 -2.05 0.19; Mo 2.22 -1.04 -3.41; Mo -2.22 -1.04 -3.41; Mo 2.23 -1.12 3.44; Mo -2.23 -1.12 3.44; Mo 2.23 3.04 1.97; Mo -2.23 3.04 1.97; Mo 2.23 3.12 -1.98; Mo -2.23 3.12 -1.99; Mo 0.00 -4.14 -1.35; Mo -4.46 -0.02 0.00; Mo 0.00 -4.24 1.38; Mo 0.00 -0.50 -4.92; Mo 0.00 -0.59 4.93; Mo 0.00 3.60 3.44; Mo 2.22 1.53 4.23; Mo -2.23 1.53 4.23; Mo 2.22 1.61 -4.20; Mo -2.22 1.62 -4.20; Mo 0.00 3.68 -3.42; Mo -2.23 -3.64 -2.72; Mo 2.23 -3.64 -2.72; Mo 2.22 -3.71 2.74; Mo -2.22 -3.71 2.74; Mo 4.46 -1.61 -2.01; Mo 4.46 -1.68 1.99; Mo 4.45 2.62 0.19; Mo -2.22 4.69 0.00; Mo 2.22 4.69 0.00; Mo 0.00 -3.11 -4.23; Mo 0.00 -3.20 4.25; Mo 4.46 1.01 2.77; Mo -4.46 1.10 -2.75; Mo 0.00 2.03 5.69; Mo 0.00 2.12 -5.67; Mo -4.46 -4.14 -1.35; Mo 4.46 -4.23 1.35; Mo 2.23 -2.60 -5.69; Mo -2.23 -2.59 -5.69; Mo 4.45 -0.50 -4.93; Mo 4.46 -0.59 4.94; Mo 4.45 3.60 3.44; Mo 2.23 -2.69 5.70; Mo -2.23 -2.69 5.70; Mo 4.46 3.69 -3.43; Mo 2.22 0.01 -6.39; Mo -2.22 0.01 -6.39; Mo -2.22 -0.08 6.42; Mo 2.22 -0.08 6.42; Mo -2.23 4.13 4.94; Mo 2.23 4.13 4.94; Mo 2.23 4.22 -4.93; Mo -2.23 4.22 -4.93; Mo 4.46 -3.10 -4.23; Mo -4.46 -3.20 4.25; Mo 0.00 -2.07 -7.19; Mo -4.46 2.03 5.71; Mo 0.00 -2.16 7.22; Mo -4.46 2.13 -5.70; Mo 0.00 0.55 -7.90; Mo 0.00 4.64 6.42; Mo 0.00 0.45 7.92; Mo 0.00 -4.71 -6.40; Mo 2.23 2.56 7.21; Mo -2.23 2.56 7.21; Mo 2.23 2.66 -7.19; Mo -2.23 2.66 -7.19; Mo -4.46 -2.07 -7.19; Mo 4.46 -2.16 7.22; Mo -2.23 -1.55 -8.67; Mo 2.23 -1.55 -8.67; Mo 4.46 4.65 6.42; Mo -4.46 0.55 -7.91; Mo -4.46 0.45 7.92; Mo 4.46 -4.71 -6.40; Mo -2.23 -1.65 8.68; Mo 2.23 -1.65 8.68; Mo 0.00 3.07 8.67; Mo -2.23 -4.18 -7.91; Mo 2.23 -4.18 -7.91; Mo 0.00 3.18 -8.67; Mo -2.23 -4.28 7.92; Mo 2.23 -4.28 7.93; Mo 2.23 1.05 -9.37; Mo -2.23 1.05 -9.38; Mo 2.23 0.95 9.40; Mo -2.23 0.95 9.40; Mo 0.00 -3.67 -9.38; Mo 0.00 -3.78 9.40; Mo 0.00 -1.01 -10.17; Mo -4.46 3.07 8.68; Mo 0.00 -1.12 10.19; Mo -4.45 3.18 -8.68; Mo 0.00 1.59 -10.87; Mo 0.00 1.48 10.90; Mo 4.46 -3.67 -9.38; Mo 2.23 3.61 10.19; Mo -2.23 3.61 10.19; Mo -2.23 3.71 -10.17; Mo 2.23 3.71 -10.17; Mo 4.46 -3.78 9.40; Mo -4.46 -1.01 -10.17; Mo -4.46 -1.12 10.19; Mo -2.23 -3.14 -10.87; Mo 2.23 -3.14 -10.87; Mo -2.23 -3.24 10.90; Mo 2.23 -3.24 10.90; Mo 2.23 -0.55 11.62; Mo -2.23 -0.55 11.62; Mo -4.46 1.59 -10.87; Mo -2.23 -0.45 -11.64; Mo 2.23 -0.45 -11.64; Mo -4.46 1.48 10.90; Mo 0.00 4.18 11.62; Mo 0.00 4.27 -11.64; Mo 0.00 -2.61 -12.27; Mo 0.00 -2.72 12.29; Mo 2.23 2.12 -12.27; Mo -2.23 2.12 -12.27; Mo 2.23 2.00 12.29; Mo -2.23 2.00 12.29; Mo 4.46 4.18 11.62; Mo -4.46 4.28 -11.64; Mo 4.46 -2.61 -12.27; Mo 4.46 -2.72 12.29; Mo 0.00 -0.01 -13.44; Mo 0.00 2.62 13.64; Mo 2.23 -2.10 13.64; Mo -2.23 -2.10 13.64; Mo 4.46 -0.01 -13.44; Mo 2.23 4.72 -13.44; Mo -2.23 4.72 -13.44; Mo 4.46 2.62 13.64"}, "run_times": ["relaxations with the learned potential PET-MAD, which propose the guest's sites, 3 runs (128 to 144 atoms): 79 to 110 s each on 16 vCPUs (Intel Xeon).", "r²SCAN relaxation, 14 runs (128 to 145 atoms): 177 to 1,128 s each on 8 vCPUs (AMD EPYC).", "r²SCAN single point, with a search for lower electronic states, in the DFT code (128 atoms): 340 s on 16 vCPUs (AMD EPYC).", "r²SCAN single point, with a search for lower electronic states, in the DFT code, 2 runs (128 to 144 atoms): 45 to 96 s each on one H100.", "PBEsol stresses of the perfect crystal, for its lattice, in the DFT code (1 atoms): 5 s on 16 vCPUs (AMD EPYC).", "PBEsol single point, with a search for lower electronic states, in the DFT code, 7 runs (128 to 145 atoms): 23 to 44 s each on one H200.", "RPBE stresses of the perfect crystal, for its lattice, in the DFT code (1 atoms): 4 s on 16 vCPUs (AMD EPYC).", "RPBE single point, with a search for lower electronic states, in the DFT code, 3 runs (128 to 144 atoms): 21 to 51 s each on one H100.", "RPBE single point, with a search for lower electronic states, in the DFT code, 4 runs (128 to 145 atoms): 15 to 47 s each on one H200.", "r²SCAN single point, with a search for lower electronic states, in the DFT code, 9 runs (144 to 145 atoms): 44 to 143 s each on one H200.", "r²SCAN relaxation, 5 runs (144 to 145 atoms): 19 to 20 s each on one H200."]}